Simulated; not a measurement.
{"material": "Ia-3 Lu₂O₃(100) on F-43m GaN(100)", "family": "junctions of semiconductors and insulators", "design": {"substrate": "GaN F-43m", "film": "Lu2O3", "fit": 1}, "method": "One abrupt interface between two stoichiometric slabs in vacuum, at 0 K, with the film strained to the substrate. Indices are on the axes of each space group's standard setting. Each crystal was relaxed beforehand in r²SCAN+rVV10 in VASP. The learned potential PET-MAD ranked its faces and endings, and with D3 chose the arrangement, and but for magnetic metals and some other magnets set the film's thinning and inner displacements and each slab's far face, which DFT holds as they are. r²SCAN+rVV10 in our DFT code (PAW, 480 eV, dipole correction) relaxed up to 6 Å on each side of the interface, and the same atoms of each slab alone, for up to three pairs of endings. The values are those of the pair with the highest work of separation less the cost of its two cuts, which is the potential's less what the bare slabs gain in DFT. Band edges are those of the unstrained bulk crystals in HSE06, plus any spin–orbit shift from r²SCAN in VASP, lined up by the atoms' potentials in each slab's middle, and followed to the interface along any field there.", "check_against_measurements": {"summary": "The valence offsets were compared with published measurements on 103 pairs, whatever face was measured, and the conduction offsets on 40, many of them derived from measured gaps. They were 0.91 and 0.93 eV off (root mean square). Half of the valence offsets were within 0.38 eV, but 19 missed by over 1 eV, and the worst by 3.9 eV. Sorted afterwards, those with a face that is said to be made neutral by a partly filled plane, or with a warning of a field, did no better than predicting no change, and those with a gap of over 6 eV were about 1.2 eV off. The work and the dipole are unchecked. About a fifth of the library was added after this comparison: most of its magnets, ordered alloys and semimetals, every crystal of over 24 atoms, and those with Pr, Nd or a noble gas.", "properties": {"valence offset": {"bar": "missed, with a mean error in a change of 0.92 eV, against a bar of 0.35 and 1.76 for predicting no change", "least_change_taken_as_resolved": "0.95 eV"}, "conduction offset": {"bar": "missed, with a mean error in a change of 0.70 eV, against a bar of 0.35 and 1.42 for predicting no change", "least_change_taken_as_resolved": "0.95 eV"}}}, "warnings": ["The 4f electrons of Lu are held in the core, as for a trivalent atom, by pslibrary's PAW files with an added f projector that was set by agreement with VASP.", "Only those faces of Lu₂O₃ that have small cells were tried, so it may have one of lower energy.", "Nothing tests how far the two crystals would react in time, or whether this interface could be grown. Other faces, endings or oxygen contents can give very different values."], "caution": "Some of these results are doubtful; see the notes after them.", "substrate": {"formula": "GaN", "space_group": "F-43m", "face": "(100)", "cells_in_the_ending": 2, "outer_planes_before_relaxing": "Ga, N₂ at 1.1 Å, Ga₂ at 2.2 Å", "on_the_relaxed_bare_face": "each element's outermost atom lies at a depth of 0.0 Å for Ga and 0.6 Å for N", "hse06_gap_eV": 3.0, "r2scan_rvv10_gap_without_spin_orbit_coupling_eV": 2.14, "spin_orbit_coupling_included": true, "bare_ionisation_energy_eV": 5.44, "bare_electron_affinity_eV": 2.44}, "film": {"formula": "Lu2O3", "space_group": "Ia-3", "face": "(100)", "cells_in_the_ending": 1, "outer_planes_before_relaxing": "O₂, Lu₂ at 1.2 Å, Lu₂ at 1.6 Å, O₆ at 2.4 Å (the cut goes through a plane of O₈, and leaves it partly filled, with O₂)", "on_the_relaxed_bare_face": "each element's outermost atom lies at a depth of 0.0 Å for O and 1.2 Å for Lu", "note": "The lattice lengths are the unstrained crystal's, and the bare levels the strained film's.", "hse06_gap_eV": 5.72, "r2scan_rvv10_gap_without_spin_orbit_coupling_eV": 4.64, "spin_orbit_coupling_included": true, "bare_ionisation_energy_eV": 6.4, "bare_electron_affinity_eV": 0.69}, "fit": "1 cell of Lu₂O₃(100) on 10 of GaN(100), with [001] along [02-1], in 101.1 Å² and 340 atoms; the film is strained by −1.8% and −1.8% in the plane and +1.9% along its normal", "values": {"valence_offset_eV": -1.75, "conduction_offset_eV": 0.96, "work_of_separation_J_per_m2": 2.95, "shortest_distance_across_A": 1.85, "interface_dipole_eV": -0.79, "alignment": "straddling (type I), with the lower conduction edge in GaN and the higher valence edge in GaN"}, "standard_errors": {}, "definitions": {"valence_offset_eV": "The film's valence edge less the substrate's.", "conduction_offset_eV": "The film's conduction edge less the substrate's.", "work_of_separation_J_per_m2": "The energy to part the interface into two relaxed slabs, with the film still strained.", "shortest_distance_across_A": "The shortest distance between an atom of the substrate and one of the film.", "interface_dipole_eV": "How far joining raises the film's levels against the substrate's, from where a common vacuum level puts them."}, "search": ["the learned potential PET-MAD, with D3's dispersion, relaxed 128 placings of 4 pairs of endings, and has a work of separation of 2.31 J/m² for this one", "GaN(100) is made neutral by a partly filled outer plane, and ends, before relaxing and in 2 cells of its face, in Ga, N₂ at 1.1 Å, Ga₂ at 2.2 Å", "Lu₂O₃ ends, before relaxing and in one cell of its face, in O₂, Lu₂ at 1.2 Å, Lu₂ at 1.6 Å, O₆ at 2.4 Å (the cut goes through a plane of O₈, and leaves it partly filled, with O₂)"], "other_endings": ["in the same DFT with Lu₂O₃ ending in O, Lu₂ at 1.2 Å, Lu₂ at 1.6 Å, O₇ at 2.4 Å (the cut goes through a plane of O₈, and leaves it partly filled, with O), which ranks 0.14 J/m² behind: valence offset −2.36 eV, conduction offset +0.36 eV, dipole −1.44 eV and work of separation 2.91 J/m², with a bare ionisation energy of 6.35 eV for Lu₂O₃ and O–Ga nearest across (its joined cell's furthest atom, of O, moved 3.19 Å; less sure, for a field in a slab, states deep in a bare slab's gap, a rearranged joined cell and a rearranged bare slab)", "in the same DFT with GaN ending in N, Ga₂ at 1.1 Å, N₂ at 2.2 Å, which ranks 0.72 J/m² behind: valence offset −0.31 eV, conduction offset +2.40 eV, dipole −3.13 eV and work of separation 2.60 J/m², with a bare ionisation energy of 9.23 eV for GaN and O–Ga nearest across (its joined cell's furthest atom, of O, moved 2.47 Å; less sure, for states deep in a bare slab's gap, a rearranged joined cell, a rearranged bare slab and the start of a reaction or of mixing)"], "bonding": "shortest distance across 1.85 Å (O–Ga, the film's atom first); contacts within 1.17 times their covalent radii and 0.7 Å of both atoms' shortest: O–Ga 5.9 per nm² at 1.85–1.96 Å, Lu–N 5.9 per nm² at 2.14–2.33 Å", "structure": {"cell_A": [[-3.18, 9.539, 0.0], [-9.539, -3.18, 0.0], [0.0, 0.0, 56.0]], "symbols": "Ga N N Ga Ga N N Ga Ga N N Ga Ga N N Ga Ga N N Ga Ga N N Ga Ga N N Ga Ga N N Ga Ga N N Ga Ga N N Ga Ga N N Ga Ga N N Ga Ga N N Ga Ga N N Ga Ga N N Ga Ga N N Ga Ga N N Ga Ga N N Ga Ga N N Ga Ga N N Ga Ga N N Ga Ga N N Ga Ga N N Ga Ga N N Ga Ga N N Ga Ga N N Ga Ga N N Ga Ga N N Ga Ga N N Ga Ga N N Ga Ga N N Ga Ga N N Ga Ga N N Ga Ga N N Ga Ga N N Ga Ga N N Ga Ga N N Ga Ga N N Ga Ga N N Ga Ga N N Ga Ga N N Ga Ga N N Ga Ga N N Ga Ga N N Ga Ga N N Ga O O Lu Lu Lu Lu O O O O O O O O O O Lu Lu Lu Lu Lu Lu Lu Lu O O O O O O O O O O O O Lu Lu Lu Lu Lu Lu Lu Lu O O O O O O O O O O O O Lu Lu Lu Lu Lu Lu Lu Lu O O O O O O O O O O O O Lu Lu Lu Lu Lu Lu Lu Lu O O O O O O O O O O O O Lu Lu Lu Lu Lu Lu Lu Lu O O O O O O O O O O O O Lu Lu Lu Lu Lu Lu Lu Lu O O O O O O O O O O O O Lu Lu Lu Lu Lu Lu Lu Lu O O O O O O O O O O Lu Lu Lu Lu O O", "substrate_atoms": 180, "positions_from_the_learned_potential_A": [[-7.95, 4.77, 6.86], [-6.44, 1.59, 7.43], [-6.28, 4.77, 7.43], [-9.54, 3.18, 8.56], [-6.36, 3.18, 8.56], [-4.77, 3.18, 9.69], [-7.95, 3.18, 9.69], [-4.77, 1.59, 10.81], [-4.77, 4.77, 10.81], [-6.36, 1.59, 11.93], [-6.36, 4.77, 11.93], [-3.18, 3.18, 13.05], [-6.36, 3.18, 13.05], [-4.77, 3.18, 14.18], [-7.95, 3.18, 14.18], [-7.95, 4.77, 15.3], [-7.95, 1.59, 15.3], [-6.36, 1.59, 16.42], [-6.36, 4.77, 16.42], [-9.54, 3.18, 17.55], [-6.36, 3.18, 17.55], [-4.77, 3.18, 18.67], [-7.95, 3.18, 18.67], [-4.77, 1.59, 19.8], [-4.77, 4.77, 19.8], [-6.33, 1.58, 20.91], [-6.35, 4.8, 20.91], [-9.57, 3.18, 21.98], [-6.35, 3.19, 22.0], [-4.74, 3.12, 23.14], [-7.98, 3.23, 22.99], [-8.07, 4.75, 24.17], [-7.89, 1.64, 24.04], [-6.38, 1.58, 25.36], [-6.52, 4.54, 25.33], [-7.27, 3.04, 26.28], [-7.95, -1.59, 6.86], [-9.62, 4.77, 7.43], [-6.28, -1.59, 7.43], [-9.54, -3.18, 8.56], [-9.54, 6.36, 8.56], [-7.95, 6.36, 9.69], [-11.13, 6.36, 9.69], [-7.95, 4.77, 10.81], [-4.77, -1.59, 10.81], [-9.54, 4.77, 11.93], [-6.36, -1.59, 11.93], [-6.36, 6.36, 13.05], [-9.54, 6.36, 13.05], [-7.95, 6.36, 14.18], [-11.13, 6.36, 14.18], [-7.95, -1.59, 15.3], [-11.13, 4.77, 15.3], [-9.54, 4.77, 16.42], [-6.36, -1.59, 16.42], [0.0, 0.0, 17.55], [-9.54, 6.36, 17.55], [-7.95, 6.36, 18.67], [-11.13, 6.36, 18.67], [-7.95, 4.77, 19.8], [-7.95, 7.95, 19.8], [-9.54, 4.81, 20.91], [-6.36, -1.58, 20.92], [-3.2, 9.53, 22.08], [-9.61, 6.39, 22.05], [-7.98, 6.37, 23.13], [-11.17, 6.37, 23.24], [-8.03, -1.54, 24.36], [-11.15, 4.74, 24.38], [-9.54, 4.77, 25.41], [-6.37, -1.53, 25.44], [-9.66, 6.36, 26.31], [-11.13, 1.59, 6.86], [-9.62, -1.59, 7.43], [-9.46, 1.59, 7.43], [-3.18, 3.18, 8.56], [-9.54, 0.0, 8.56], [-7.95, 0.01, 9.69], [-1.59, 3.18, 9.69], [-7.95, -1.59, 10.81], [-7.95, 1.59, 10.81], [-9.54, -1.59, 11.93], [-9.54, 1.59, 11.93], [-6.36, -0.0, 13.05], [-9.54, -0.0, 13.05], [-7.95, -0.0, 14.18], [-1.59, 3.18, 14.18], [-1.59, 4.77, 15.3], [-1.59, 1.59, 15.3], [-9.54, -1.59, 16.42], [-9.54, 1.59, 16.42], [-3.18, 3.18, 17.55], [-9.54, 0.0, 17.55], [-7.95, -0.0, 18.67], [-1.59, 3.18, 18.67], [-7.95, -1.59, 19.8], [-7.95, 1.59, 19.8], [-9.54, -1.61, 20.94], [-9.56, 1.56, 20.89], [-3.13, 3.18, 22.03], [-9.54, -0.01, 22.03], [-7.94, -0.02, 23.09], [-1.57, 3.21, 23.2], [-11.03, 1.68, 24.29], [-1.53, 1.64, 24.37], [-9.56, -1.37, 25.53], [-9.28, 2.03, 25.27], [-9.33, 0.55, 26.26], [-4.77, 7.95, 6.86], [-3.26, 4.77, 7.43], [-3.1, 7.95, 7.43], [-6.36, 6.36, 8.56], [-3.18, 6.36, 8.56], [-11.13, 3.18, 9.69], [-4.77, 6.36, 9.69], [-11.13, 1.59, 10.81], [-11.13, 4.77, 10.81], [-3.18, 4.77, 11.93], [-3.18, 7.95, 11.93], [-9.54, 3.18, 13.05], [-3.18, 6.36, 13.05], [-11.13, 3.18, 14.18], [-4.77, 6.36, 14.18], [-4.77, 7.95, 15.3], [-4.77, 4.77, 15.3], [-3.18, 4.77, 16.42], [-3.18, 7.95, 16.42], [-6.36, 6.36, 17.55], [-3.18, 6.36, 17.55], [-11.13, 3.18, 18.67], [-4.77, 6.36, 18.67], [-1.59, 4.77, 19.8], [-11.13, 4.77, 19.8], [-3.19, 4.77, 20.91], [-3.18, 7.95, 20.93], [-6.35, 6.36, 22.05], [-3.18, 6.35, 22.04], [-11.13, 3.21, 23.15], [-4.78, 6.33, 23.19], [-4.76, 7.9, 24.36], [-4.85, 4.68, 24.28], [-3.18, 4.66, 25.31], [-3.21, 7.9, 25.57], [-3.4, 6.22, 26.25], [-4.77, 1.59, 6.86], [-6.44, 7.95, 7.43], [-3.1, 1.59, 7.43], [-6.36, 0.0, 8.56], [-3.18, 0.0, 8.56], [-1.59, 0.01, 9.69], [-4.77, -0.0, 9.69], [-4.77, 7.95, 10.81], [-1.59, 1.59, 10.81], [-6.36, 7.95, 11.93], [-3.18, 1.59, 11.93], [-3.18, 9.54, 13.05], [-3.18, -0.0, 13.05], [-1.59, -0.0, 14.18], [-4.77, -0.0, 14.18], [-4.77, 1.59, 15.3], [-7.95, 7.95, 15.3], [-6.36, 7.95, 16.42], [-3.18, 1.59, 16.42], [-6.36, -0.0, 17.55], [-3.18, 0.0, 17.55], [-1.59, 0.0, 18.67], [-4.77, 0.0, 18.67], [-4.77, 7.95, 19.8], [-1.59, 1.59, 19.8], [-6.37, 7.95, 20.95], [-3.19, 1.57, 20.94], [-6.32, -0.01, 22.04], [-3.14, 0.01, 22.09], [-1.58, -0.01, 23.27], [-4.74, 0.01, 23.24], [-4.7, 1.62, 24.36], [-7.97, 7.91, 24.29], [-6.49, 7.71, 25.54], [-3.1, 1.49, 25.67], [-2.85, -0.24, 26.43], [-4.01, 7.1, 49.14], [-10.42, 2.61, 49.13], [-8.93, 2.21, 47.9], [-5.5, 7.5, 47.89], [-5.63, 0.09, 47.5], [-2.45, 6.45, 47.96], [-3.61, -0.52, 47.04], [-11.09, 5.04, 46.79], [-3.34, 4.68, 46.79], [-7.64, 0.71, 47.03], [-6.54, 6.08, 46.77], [-7.89, 3.63, 46.78], [-10.24, 2.35, 46.3], [-6.21, -1.46, 46.32], [-4.18, 7.36, 46.29], [-5.04, 1.65, 46.31], [-4.88, 5.47, 45.55], [-9.55, 4.25, 45.55], [-7.91, -0.65, 45.34], [-3.34, 0.83, 45.34], [-6.8, 2.45, 45.43], [-2.92, 8.68, 45.3], [-7.63, 7.27, 45.43], [-1.97, 4.22, 45.31], [-8.8, 5.93, 44.3], [-9.68, 0.22, 44.35], [-5.63, 3.79, 44.3], [-1.56, -0.04, 44.35], [-6.96, 0.68, 44.03], [-4.28, -0.5, 44.04], [-3.22, 5.23, 43.97], [-11.21, 4.48, 43.97], [-2.73, 2.47, 44.07], [-8.31, 3.18, 43.92], [-6.12, 6.54, 43.92], [-8.52, -2.28, 44.06], [-0.85, 1.68, 43.15], [-7.21, 4.86, 43.09], [-10.28, 6.14, 42.77], [-5.72, 8.32, 42.78], [-4.14, 3.58, 42.77], [-8.7, 1.4, 42.78], [-2.44, 6.45, 42.39], [-5.62, 0.09, 42.42], [-10.09, 2.53, 41.6], [-4.56, 1.81, 41.6], [-6.68, -1.63, 41.6], [-4.33, 7.19, 41.6], [-5.88, 4.27, 41.49], [-8.54, 5.44, 41.49], [-9.67, -0.24, 41.5], [-1.57, 0.42, 41.5], [-4.02, -0.9, 41.18], [-3.13, 4.7, 41.18], [-7.22, 1.08, 41.18], [-11.29, 5.02, 41.18], [-8.01, -0.7, 40.14], [-3.24, 0.89, 40.14], [-4.83, 5.66, 40.14], [-9.6, 4.06, 40.14], [-3.56, 8.73, 40.14], [-6.09, 2.58, 40.14], [-10.86, 0.99, 40.14], [-8.33, 7.14, 40.14], [-2.45, 2.67, 39.1], [-6.52, 6.61, 39.1], [-8.79, -2.48, 39.1], [-7.9, 3.11, 39.1], [-3.77, 7.04, 38.78], [-10.65, 2.68, 38.78], [-6.34, -1.17, 38.78], [-4.9, 1.35, 38.78], [-9.1, 5.6, 38.68], [-1.91, -0.04, 38.68], [-9.33, 0.22, 38.68], [-5.33, 4.12, 38.68], [-7.21, 4.86, 37.87], [-0.85, 1.68, 37.87], [-3.93, 2.96, 37.53], [-8.9, 2.0, 37.53], [-10.49, 6.77, 37.53], [-5.52, 7.72, 37.53], [-5.62, 0.09, 37.19], [-2.44, 6.45, 37.19], [-3.74, -0.65, 36.38], [-10.92, 4.99, 36.38], [-3.5, 4.73, 36.38], [-7.51, 0.83, 36.38], [-9.06, -2.08, 36.28], [-2.18, 2.26, 36.28], [-6.49, 6.12, 36.28], [-7.93, 3.6, 36.28], [-10.38, 2.28, 35.96], [-6.31, -1.66, 35.96], [-4.04, 7.44, 35.96], [-4.93, 1.84, 35.96], [-4.83, 5.66, 34.92], [-9.6, 4.07, 34.92], [-8.01, -0.7, 34.92], [-3.24, 0.89, 34.92], [-6.74, 2.37, 34.92], [-12.45, 5.76, 34.92], [-7.68, 7.35, 34.92], [-1.97, 3.96, 34.92], [-8.81, 5.85, 33.88], [-9.7, 0.25, 33.88], [-5.61, 3.87, 33.88], [-1.54, -0.07, 33.88], [-6.95, 0.68, 33.56], [-4.29, -0.49, 33.56], [-3.16, 5.19, 33.56], [-11.26, 4.53, 33.56], [-2.74, 2.42, 33.46], [-8.27, 3.14, 33.46], [-6.15, 6.58, 33.46], [-8.51, -2.24, 33.46], [-0.85, 1.69, 32.6], [-7.22, 4.85, 32.64], [-10.29, 6.11, 32.25], [-5.71, 8.34, 32.33], [-4.12, 3.54, 32.28], [-8.75, 1.41, 32.32], [-2.42, 6.46, 31.95], [-5.65, 0.08, 31.98], [-10.11, 2.64, 31.17], [-4.62, 1.82, 31.03], [-6.74, -1.62, 31.18], [-4.29, 7.22, 31.07], [-5.89, 4.24, 30.96], [-8.51, 5.38, 31.0], [-9.66, -0.19, 31.0], [-1.65, 0.42, 31.01], [-4.02, -0.95, 30.93], [-3.1, 4.7, 30.69], [-7.21, 1.19, 30.89], [-11.28, 4.97, 30.52], [-7.91, -0.43, 29.63], [-3.55, 0.72, 29.56], [-4.86, 5.67, 29.8], [-9.39, 4.01, 29.51], [-3.58, 8.88, 29.74], [-6.3, 2.57, 29.62], [-10.82, 0.96, 29.65], [-8.3, 7.21, 29.75], [-2.39, 2.35, 28.94], [-6.37, 6.81, 28.97], [-8.88, -2.24, 28.91], [-7.31, 3.85, 28.04], [-5.7, -0.44, 28.95], [-4.93, 1.95, 28.12], [-8.91, 6.12, 27.94], [-1.96, -0.21, 28.02], [-9.03, 1.85, 28.98], [-4.34, 5.41, 27.68], [-6.72, 5.89, 27.12], [-0.71, 1.56, 27.54], [-3.47, 3.26, 27.14], [-6.07, 0.09, 26.92], [-8.01, 0.01, 27.45], [-1.32, 3.65, 27.35]], "relaxed_positions_A": [[-7.95, 4.77, 6.86], [-6.44, 1.59, 7.43], [-6.28, 4.77, 7.43], [-9.54, 3.18, 8.56], [-6.36, 3.18, 8.56], [-4.77, 3.18, 9.69], [-7.95, 3.18, 9.69], [-4.77, 1.59, 10.81], [-4.77, 4.77, 10.81], [-6.36, 1.59, 11.93], [-6.36, 4.77, 11.93], [-3.18, 3.18, 13.05], [-6.36, 3.18, 13.05], [-4.77, 3.18, 14.18], [-7.95, 3.18, 14.18], [-7.95, 4.77, 15.3], [-7.95, 1.59, 15.3], [-6.36, 1.59, 16.42], [-6.36, 4.77, 16.42], [-9.54, 3.18, 17.55], [-6.36, 3.18, 17.55], [-4.77, 3.18, 18.67], [-7.95, 3.18, 18.67], [-4.77, 1.59, 19.8], [-4.77, 4.77, 19.8], [-6.34, 1.58, 20.92], [-6.35, 4.79, 20.9], [-9.59, 3.19, 21.99], [-6.31, 3.2, 22.01], [-4.74, 3.16, 23.2], [-7.95, 3.22, 22.99], [-8.06, 4.79, 24.15], [-7.88, 1.57, 23.97], [-6.47, 1.57, 25.31], [-6.58, 4.52, 25.34], [-7.59, 2.95, 26.11], [-7.95, -1.59, 6.86], [-9.62, 4.77, 7.43], [-6.28, -1.59, 7.43], [-9.54, -3.18, 8.56], [-9.54, 6.36, 8.56], [-7.95, 6.36, 9.69], [-11.13, 6.36, 9.69], [-7.95, 4.77, 10.81], [-4.77, -1.59, 10.81], [-9.54, 4.77, 11.93], [-6.36, -1.59, 11.93], [-6.36, 6.36, 13.05], [-9.54, 6.36, 13.05], [-7.95, 6.36, 14.18], [-11.13, 6.36, 14.18], [-7.95, -1.59, 15.3], [-11.13, 4.77, 15.3], [-9.54, 4.77, 16.42], [-6.36, -1.59, 16.42], [0.0, 0.0, 17.55], [-9.54, 6.36, 17.55], [-7.95, 6.36, 18.67], [-11.13, 6.36, 18.67], [-7.95, 4.77, 19.8], [-7.95, 7.95, 19.8], [-9.56, 4.79, 20.9], [-6.36, -1.59, 20.89], [-3.2, 9.53, 22.06], [-9.59, 6.37, 22.03], [-7.98, 6.39, 23.1], [-11.16, 6.39, 23.18], [-7.97, -1.57, 24.33], [-11.18, 4.8, 24.33], [-9.57, 4.76, 25.37], [-6.36, -1.59, 25.48], [-9.58, 6.3, 26.34], [-11.13, 1.59, 6.86], [-9.62, -1.59, 7.43], [-9.46, 1.59, 7.43], [-3.18, 3.18, 8.56], [-9.54, 0.0, 8.56], [-7.95, 0.01, 9.69], [-1.59, 3.18, 9.69], [-7.95, -1.59, 10.81], [-7.95, 1.59, 10.81], [-9.54, -1.59, 11.93], [-9.54, 1.59, 11.93], [-6.36, 0.0, 13.05], [-9.54, 0.0, 13.05], [-7.95, 0.0, 14.18], [-1.59, 3.18, 14.18], [-1.59, 4.77, 15.3], [-1.59, 1.59, 15.3], [-9.54, -1.59, 16.42], [-9.54, 1.59, 16.42], [-3.18, 3.18, 17.55], [-9.54, 0.0, 17.55], [-7.95, 0.0, 18.67], [-1.59, 3.18, 18.67], [-7.95, -1.59, 19.8], [-7.95, 1.59, 19.8], [-9.55, -1.6, 20.92], [-9.55, 1.58, 20.91], [-3.16, 3.2, 22.08], [-9.57, -0.01, 22.03], [-7.93, -0.08, 23.06], [-1.58, 3.25, 23.23], [-11.12, 1.72, 24.36], [-1.54, 1.64, 24.33], [-9.51, -1.31, 25.45], [-9.26, 1.96, 25.25], [-9.31, 0.45, 26.25], [-4.77, 7.95, 6.86], [-3.26, 4.77, 7.43], [-3.1, 7.95, 7.43], [-6.36, 6.36, 8.56], [-3.18, 6.36, 8.56], [-11.13, 3.18, 9.69], [-4.77, 6.36, 9.69], [-11.13, 1.59, 10.81], [-11.13, 4.77, 10.81], [-3.18, 4.77, 11.93], [-3.18, 7.95, 11.93], [-9.54, 3.18, 13.05], [-3.18, 6.36, 13.05], [-11.13, 3.18, 14.18], [-4.77, 6.36, 14.18], [-4.77, 7.95, 15.3], [-4.77, 4.77, 15.3], [-3.18, 4.77, 16.42], [-3.18, 7.95, 16.42], [-6.36, 6.36, 17.55], [-3.18, 6.36, 17.55], [-11.13, 3.18, 18.67], [-4.77, 6.36, 18.67], [-1.59, 4.77, 19.8], [-11.13, 4.77, 19.8], [-3.18, 4.77, 20.92], [-3.19, 7.94, 20.93], [-6.37, 6.37, 22.03], [-3.22, 6.35, 22.06], [-11.16, 3.22, 23.15], [-4.82, 6.3, 23.19], [-4.76, 7.87, 24.33], [-4.87, 4.71, 24.38], [-3.23, 4.81, 25.52], [-3.22, 8.01, 25.47], [-3.14, 6.46, 26.47], [-4.77, 1.59, 6.86], [-6.44, 7.95, 7.43], [-3.1, 1.59, 7.43], [-6.36, 0.0, 8.56], [-3.18, 0.0, 8.56], [-1.59, 0.01, 9.69], [-4.77, -0.0, 9.69], [-4.77, 7.95, 10.81], [-1.59, 1.59, 10.81], [-6.36, 7.95, 11.93], [-3.18, 1.59, 11.93], [-3.18, 9.54, 13.05], [-3.18, 0.0, 13.05], [-1.59, 0.0, 14.18], [-4.77, 0.0, 14.18], [-4.77, 1.59, 15.3], [-7.95, 7.95, 15.3], [-6.36, 7.95, 16.42], [-3.18, 1.59, 16.42], [-6.36, 0.0, 17.55], [-3.18, 0.0, 17.55], [-1.59, 0.0, 18.67], [-4.77, 0.0, 18.67], [-4.77, 7.95, 19.8], [-1.59, 1.59, 19.8], [-6.36, 7.97, 20.93], [-3.17, 1.6, 20.95], [-6.31, -0.03, 22.02], [-3.17, 0.01, 22.08], [-1.59, -0.0, 23.24], [-4.76, -0.02, 23.22], [-4.78, 1.59, 24.35], [-7.95, 7.89, 24.31], [-6.42, 7.66, 25.51], [-3.1, 1.46, 25.56], [-2.9, -0.29, 26.31], [-3.89, 6.98, 48.91], [-10.3, 2.49, 48.91], [-8.81, 2.09, 47.67], [-5.38, 7.37, 47.67], [-5.51, -0.03, 47.27], [-2.33, 6.32, 47.73], [-3.49, -0.65, 46.82], [-10.97, 4.92, 46.57], [-3.22, 4.56, 46.57], [-7.52, 0.59, 46.81], [-6.42, 5.96, 46.55], [-7.77, 3.5, 46.56], [-10.12, 2.23, 46.07], [-6.09, -1.59, 46.1], [-4.06, 7.24, 46.07], [-4.92, 1.52, 46.09], [-4.76, 5.35, 45.32], [-9.43, 4.13, 45.33], [-7.79, -0.78, 45.11], [-3.22, 0.71, 45.11], [-6.68, 2.32, 45.21], [-2.8, 8.56, 45.08], [-7.51, 7.15, 45.2], [-1.85, 4.1, 45.08], [-8.68, 5.8, 44.08], [-9.56, 0.1, 44.13], [-5.51, 3.67, 44.08], [-1.44, -0.16, 44.13], [-6.84, 0.55, 43.81], [-4.16, -0.62, 43.81], [-3.1, 5.11, 43.74], [-11.09, 4.36, 43.74], [-2.61, 2.34, 43.84], [-8.19, 3.06, 43.7], [-6.0, 6.42, 43.69], [-8.4, -2.4, 43.84], [-0.73, 1.56, 42.93], [-7.09, 4.74, 42.87], [-10.16, 6.01, 42.55], [-5.6, 8.19, 42.56], [-4.02, 3.46, 42.55], [-8.58, 1.28, 42.56], [-2.32, 6.33, 42.16], [-5.5, -0.03, 42.2], [-9.97, 2.41, 41.38], [-4.44, 1.69, 41.38], [-6.56, -1.76, 41.38], [-4.21, 7.07, 41.38], [-5.76, 4.15, 41.27], [-8.42, 5.32, 41.27], [-9.55, -0.36, 41.27], [-1.45, 0.3, 41.27], [-3.9, -1.02, 40.95], [-3.01, 4.58, 40.95], [-7.1, 0.95, 40.95], [-11.17, 4.89, 40.95], [-7.89, -0.83, 39.91], [-3.12, 0.76, 39.92], [-4.71, 5.53, 39.91], [-9.48, 3.94, 39.91], [-3.44, 8.61, 39.92], [-5.97, 2.46, 39.91], [-10.74, 0.87, 39.92], [-8.21, 7.02, 39.91], [-2.33, 2.54, 38.88], [-6.4, 6.48, 38.88], [-8.67, -2.61, 38.88], [-7.78, 2.99, 38.88], [-3.65, 6.91, 38.56], [-10.53, 2.56, 38.56], [-6.22, -1.29, 38.56], [-4.78, 1.23, 38.56], [-8.98, 5.48, 38.45], [-1.79, -0.17, 38.45], [-9.21, 0.1, 38.45], [-5.21, 4.0, 38.45], [-7.09, 4.74, 37.65], [-0.73, 1.56, 37.64], [-3.81, 2.83, 37.3], [-8.78, 1.87, 37.31], [-10.37, 6.64, 37.3], [-5.4, 7.6, 37.31], [-5.5, -0.03, 36.96], [-2.32, 6.33, 36.97], [-3.62, -0.77, 36.16], [-10.8, 4.87, 36.16], [-3.38, 4.6, 36.16], [-7.39, 0.71, 36.16], [-8.94, -2.21, 36.05], [-2.07, 2.14, 36.05], [-6.37, 6.0, 36.05], [-7.81, 3.48, 36.05], [-10.26, 2.16, 35.74], [-6.19, -1.78, 35.73], [-3.92, 7.31, 35.74], [-4.82, 1.71, 35.73], [-4.71, 5.53, 34.7], [-9.48, 3.94, 34.7], [-7.89, -0.83, 34.7], [-3.12, 0.76, 34.7], [-6.62, 2.25, 34.7], [-12.33, 5.64, 34.7], [-7.56, 7.23, 34.7], [-1.85, 3.84, 34.7], [-8.69, 5.72, 33.66], [-9.58, 0.12, 33.66], [-5.49, 3.75, 33.66], [-1.42, -0.19, 33.66], [-6.83, 0.55, 33.34], [-4.17, -0.62, 33.34], [-3.04, 5.06, 33.34], [-11.14, 4.41, 33.34], [-2.62, 2.3, 33.23], [-8.15, 3.01, 33.23], [-6.03, 6.46, 33.23], [-8.39, -2.36, 33.23], [-0.74, 1.54, 32.38], [-7.07, 4.73, 32.43], [-10.18, 6.0, 32.11], [-5.53, 8.22, 32.13], [-4.01, 3.42, 32.09], [-8.56, 1.27, 32.05], [-2.21, 6.31, 31.73], [-5.49, 0.02, 31.78], [-9.88, 2.46, 30.64], [-4.5, 1.71, 30.87], [-6.53, -1.76, 31.1], [-4.05, 7.07, 31.04], [-5.72, 4.18, 30.84], [-8.44, 5.21, 30.81], [-9.51, -0.33, 30.8], [-1.46, 0.22, 30.8], [-3.88, -1.03, 30.77], [-2.9, 4.52, 30.61], [-7.11, 1.08, 30.53], [-11.12, 4.92, 30.47], [-7.72, -0.85, 29.55], [-3.34, 0.56, 29.44], [-4.56, 5.56, 29.6], [-9.44, 4.14, 29.33], [-3.43, 8.53, 29.45], [-6.0, 2.56, 29.38], [-10.77, 0.77, 29.51], [-8.07, 7.07, 29.68], [-2.31, 2.25, 28.85], [-6.17, 6.65, 28.85], [-8.8, -2.48, 28.68], [-5.04, 4.21, 28.05], [-5.75, -0.9, 28.68], [-4.77, 1.49, 27.98], [-8.84, 5.85, 28.0], [-1.93, -0.28, 27.9], [-7.68, 3.36, 28.02], [-3.01, 6.59, 28.32], [-6.73, 5.38, 27.29], [-0.73, 1.42, 27.47], [-3.44, 3.11, 27.1], [-6.15, 0.11, 26.91], [-8.11, 0.2, 27.69], [-1.26, 3.72, 27.35]], "largest_force_eV_per_A": 0.065}, "notes_on_the_results": {"known_limit": "Where our DFT code holds a lanthanide's 4f shell in the core, it uses pslibrary's PAW files with an added f projector. That projector was set by agreement with VASP, so a repeat in VASP isn't wholly independent. Our DFT code often warns that a k-mesh, which is shifted off Γ, lacks the crystal's symmetry. For 107 bulk crystals with that warning, the HSE06 gaps were within 0.1 eV of VASP's. Its effect on the slabs is untested. ", "warnings": ["GaN's bare levels, and so the dipole, are those of its partly filled plane, and may be far from a real surface's. So may the line-up, where the crystals hardly bond.", "Alone, the slab of Lu₂O₃ has states deep in its gap, as a face that isn't fully reconstructed does. Its bare levels, the dipole and the work may therefore be far from a real surface's, and so may the line-up where the crystals hardly bond.", "The joined cell has rearranged, moving an atom of Ga in GaN by 1.3 Å and an atom of O in Lu₂O₃ by 3.6 Å, and another search could end elsewhere.", "The crystals have begun to react or mix, and the values include that. These atoms have lost at least half of their shortest bonds to their own crystal, and are bonded to the other: 1 O of Lu₂O₃ (from Lu to Ga).", "Alone, the slab of Lu₂O₃ has rearranged, moving an atom of Lu by 3.4 Å. Its bare levels are that slab's, and the work is measured against it."]}, "run_times": ["structure search with the learned potential PET-MAD and D3 (340 atoms): 2,417 s on 16 vCPUs (AMD EPYC).", "r²SCAN+rVV10 potentials and edges of a bulk crystal in our DFT code (2 atoms): 6 s on 16 vCPUs (AMD EPYC).", "HSE06 band edges of a bulk crystal in our DFT code (2 atoms): 4 s on 16 vCPUs (AMD EPYC).", "r²SCAN+rVV10 potentials and edges of a bulk crystal in our DFT code (40 atoms): 13 s on 16 vCPUs (AMD EPYC).", "HSE06 band edges of a bulk crystal in our DFT code (40 atoms): 102 s on 60 vCPUs (AMD EPYC).", "r²SCAN+rVV10 relaxation of a slab in our DFT code, 8 runs (160 to 340 atoms): 1,388 to 16,583 s each on 16 vCPUs (AMD EPYC).", "r²SCAN+rVV10 single point of a slab in our DFT code, 5 runs (160 to 340 atoms): 225 to 4,563 s each on 16 vCPUs (AMD EPYC, Intel Xeon).", "r²SCAN+rVV10 relaxation of a slab in our DFT code, 2 runs (180 atoms): 219 to 225 s each on 16 vCPUs (AMD EPYC).", "r²SCAN+rVV10 single point of a slab in our DFT code, 2 runs (180 atoms): 73 to 112 s each on 16 vCPUs (AMD EPYC)."]}